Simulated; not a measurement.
{"formula": "Sr11P10", "space_group": "I4/mmm", "property": "orbital make-up of the electronic states", "method": {"name": "r²SCAN+rVV10, with Löwdin's projections of the states", "program": "our DFT code", "known_error": "In our tests on 61 crystals, our DFT code and VASP agreed within 0.05 eV on a centre and 1 point on a share nine times in ten, but another choice of orbitals often changes a share by 10 to 60% of itself, and typically moves a centre by 0.1 eV, or by 0.3 for an early metal's d and 0.7 for a metal's p."}, "notes": ["Our DFT code projects the states on free atoms' orbitals, made orthogonal by Löwdin's method, and our own script averages over energy, so counts and shares are approximate.", "A shell's centre is the mean energy of the middle 80% of its filled states, over all its element's atoms, and its marks are the means around their 10% and 90% points. Its count includes its share of the bonds, so a formally empty shell has one too.", "Energies are from the Fermi level, and states are counted down to −17 eV. A shell may have gaps between its marks, so its centre is a mean and needn't be a level. Weight in a distant band can pull a mark far out, and the centre too.", "Densities of states are of both spins, and are converged to about 5%, except beside narrow peaks and in dips. Those at the Fermi level are averaged over about 0.1 eV, so beside a steep edge they take in its tail.", "The rest of the states lies in shells that aren't named, such as most elements' outer s, or in no orbital, as between the atoms. Most metals' empty p shells aren't projected on, so their neighbours' counts and shares take in part of that weight.", "The empty d shell of Sr is projected on for the shares, and not for the counts.", "The d shell of Sr is wide enough to take in part of the neighbours' states, so its weight at the Fermi level can be too high."], "caution": "The crystal's structure or ground state is in some doubt; see the notes after the results.", "structure": {"cell": {"a": 11.422, "c": 16.97}, "sites": [["Sr", "4e", 0, 0, 0.3385], ["Sr", "8h", 0.1671, 0.1671, 0], ["Sr", "16n", 0, 0.2536, 0.1882], ["Sr", "16n", 0, 0.3277, 0.3954], ["P", "4d", 0, 0.5, 0.25], ["P", "4e", 0, 0, 0.1233], ["P", "8h", 0.3983, 0.3983, 0], ["P", "8i", 0.3545, 0, 0], ["P", "16m", 0.2147, 0.2147, 0.3086]], "relaxed_in": "r²SCAN+rVV10", "starting_structure": "a guess, made by putting other elements into another crystal's structure, and relaxing or resizing it with learned potentials"}, "values": {"filled_shells": {"P 3p": {"electrons_per_atom": 4.5, "centre_eV": -2.07, "lower_mark_eV": -4.5, "upper_mark_eV": -0.7}}, "states_at_the_fermi_level_per_eV_per_atom": 0.31, "mean_states_per_eV_per_atom_in_ranges_from_the_fermi_level": {"−1.5 to 0 eV": 0.61, "−0.3 to 0 eV": 0.36, "0 to 0.3 eV": 0.16, "0 to 1.5 eV": 0.087}, "shares_at_the_fermi_level_percent": {"P 3p": 65, "Sr 4d": 22, "the rest": 13}, "states_at_the_fermi_level_per_eV_per_atom_of_its_element": {"Sr 4d": 0.13, "P 3p": 0.43}}, "ground_state": {"method": "r²SCAN+rVV10", "program": "our DFT code", "energy_above_hull_meV_per_atom": 67, "magnetic_order": "ferrimagnetic", "kind_of_order_is_decided_in_this_method": false}, "notes_on_the_results": {"notes": ["Within 1.5 eV of the Fermi level the density of states, per eV and atom and averaged over about 0.1 eV, is highest (1.19) at −1.45 eV. It stays above half of that from −2.18 to −0.68 eV, which reaches beyond those 1.5 eV. Unaveraged, it is under 0.002, as in a gap or a very light band, from about +0.58 to +1.18 eV.", "The remaining notes are on the crystal's structure and ground state.", "The magnetic order is undecided, since the lowest states are too close to rank with confidence. DFT often gives a metal weak moments that the real one lacks, so this one's may not be real.", "The ground state's Fermi level lies about 0.6 eV below a gap of about 0.6 eV, with 4 holes between them for every 42 atoms."]}, "run_times": {"this_property": ["Our DFT code, r²SCAN+rVV10 single point with density of states, 2 runs (42 atoms, 5×5×5 k-mesh, 8×8×8 k-mesh for the density of states, spin-polarised): 9.5 to 11 min each on 16 vCPUs.", "Of these, the runs added for the analysis of the shells (methods run: r²SCAN+rVV10) used 3.0 vCPU-hours.", "Of these, the runs added for the analysis of the Fermi level (methods run: r²SCAN+rVV10) used 2.5 vCPU-hours.", "A calculation may also rest on runs that weren't added for it."]}}